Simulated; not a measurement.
{"material": "F-43m NiMnSb(100) on P2₁/c Ag₂SiS₃(001)", "family": "metals on semiconductors and insulators", "design": {"substrate": "Ag2SiS3", "film": "NiMnSb", "fit": 1}, "method": "One abrupt interface between two stoichiometric slabs in vacuum, at 0 K, with the film strained to the substrate. Indices are on the axes of each space group's standard setting. Each crystal was relaxed beforehand in r²SCAN+rVV10 in VASP. The learned potential PET-MAD ranked its faces and endings, and with D3 chose the arrangement, and but for magnetic metals and some other magnets set the film's thinning and inner displacements and each slab's far face, which DFT holds as they are. r²SCAN+rVV10 in our DFT code (PAW, 480 eV, dipole correction) relaxed up to 6 Å on each side of the interface, and the same atoms of each slab alone, for up to three pairs of endings. The values are those of the pair with the highest work of separation less the cost of its two cuts, which is the potential's less what the bare slabs gain in DFT. Band edges are those of the unstrained bulk crystals in HSE06, plus any spin–orbit shift from r²SCAN in VASP, lined up by the atoms' potentials in each slab's middle, and followed to the interface along any field there.", "check_against_measurements": {"summary": "The barriers were compared with published measurements on 249 pairs, whatever face was measured and with a pair's two barriers related by its measured gap, and were 0.45 eV off for electrons and 0.53 for holes (root mean square), with the largest misses on wide gaps. Their differences between two substrates under one metal beat predicting none, though for electrons only narrowly without the gaps of over 5 eV, but those between two metals on one substrate didn't: they were 0.44 eV off against 0.38, though 70% of those measured at 0.2 eV or more had the right sign. The works were compared with those of 62 pairs, mostly from liquid drops on ceramics or glass and then raised by 28% (the median by which the solid metals' calculated surface energies exceed their liquids' measured surface tensions), and were 0.76 J/m² too high on average, most of all on nitrides, SiC and diamond, and their differences were worse than predicting none (1.04 against 0.54 J/m²). The dipole is unchecked. Where two metals' barriers were calculated to differ by 0.65 eV or more, the measured difference was typically a third of that, so a ranking of metals is the calculation's, and may not hold in real contacts. The 25 electron barriers that were calculated at 0.6 eV or less, with 1.5 eV or more for holes, were 0.5 eV too low on average. About a fifth of the library was added after this comparison: most of its magnets, ordered alloys and semimetals, every crystal of over 24 atoms, and those with Pr, Nd or a noble gas. Eleven electron barriers with those metals, seven of them Cr's, were then 0.77 eV off, or 0.43 without Cr on BN, which was 2.2 eV too low. Three more were stopped unfinished.", "properties": {"electron barrier": {"bar": "missed, with an error in a change of substrate of 0.63 eV, against a bar of 0.40 and 1.31 for predicting no change", "least_change_taken_as_resolved": "0.65 eV"}, "hole barrier": {"bar": "missed, with an error in a change of substrate of 0.80 eV, against a bar of 0.40 and 1.71 for predicting no change", "least_change_taken_as_resolved": "0.8 eV"}}, "failed": {"a barrier's change between two metals on one substrate": "an error of 0.44 eV, against a bar of 0.40 and 0.38 for predicting no change", "work of separation": "an error in a change of 1.04 J/m², against a bar of 0.45 and 0.54 for predicting no change"}}, "known_limit": "Against measurements of liquid metals on crystals with a gap, this method's works of separation did worse than predicting no change. They are those of ideal, clean faces, and can be many times the measured ones, above all on diamond, SiC and nitrides.", "warnings": ["r²SCAN often makes a magnetic metal's moments too large, as it may NiMnSb's.", "Nothing tests how far the two crystals would react in time, or whether this interface could be grown. Other faces, endings or oxygen contents can give very different values."], "caution": "Some of these results are doubtful; see the notes after them.", "substrate": {"formula": "Ag2SiS3", "space_group": "P2_1/c", "lattice_lengths_A": [6.587, 6.612, 13.043], "face": "(001)", "cells_in_the_ending": 1, "outer_planes_before_relaxing": "Ag, S₂ at 1.2 Å, Ag at 1.7 Å, Si₂S at 2.8 Å (the cut goes through a plane of Ag₂, and leaves it partly filled, with Ag)", "on_the_relaxed_bare_face": "each element's outermost atom lies at a depth of 0.0 Å for Ag, 0.1 Å for S and 2.0 Å for Si", "hse06_gap_eV": 2.51, "r2scan_rvv10_gap_without_spin_orbit_coupling_eV": 1.82, "spin_orbit_coupling_included": true, "bare_ionisation_energy_eV": 6.12, "bare_electron_affinity_eV": 3.62}, "film": {"formula": "NiMnSb", "space_group": "F-43m", "lattice_lengths_A": [5.867, 5.867, 5.867], "face": "(100)", "cells_in_the_ending": 1, "outer_planes_before_relaxing": "Ni, MnSb at 1.5 Å, Ni at 2.9 Å", "on_the_relaxed_bare_face": "each element's outermost atom lies at a depth of 0.0 Å for Ni, 1.2 Å for Sb and 1.3 Å for Mn", "note": "The lattice lengths are the unstrained crystal's, and the bare levels the strained film's.", "bare_work_function_eV": 3.93}, "fit": "5 cells of NiMnSb(100) on 2 of Ag₂SiS₃(001), with [01-3] along [110], in 87.1 Å² and 156 atoms; the film is strained by +0.8% and +0.4% in the plane and −0.7% along its normal", "values": {"electron_barrier_eV": 1.09, "hole_barrier_eV": 1.42, "work_of_separation_J_per_m2": 1.62, "shortest_distance_across_A": 2.19, "interface_dipole_eV": -0.78}, "standard_errors": {}, "definitions": {"electron_barrier_eV": "The substrate's conduction edge less the Fermi level.", "hole_barrier_eV": "The Fermi level less the substrate's valence edge.", "work_of_separation_J_per_m2": "The energy to part the interface into two relaxed slabs, with the film still strained.", "shortest_distance_across_A": "The shortest distance between an atom of the substrate and one of the film.", "interface_dipole_eV": "How far joining raises the film's levels against the substrate's, from where a common vacuum level puts them."}, "search": ["the learned potential PET-MAD, with D3's dispersion, relaxed 64 placings of 4 pairs of endings, and has a work of separation of 1.95 J/m² for this one", "Ag₂SiS₃ ends, before relaxing and in one cell of its face, in Ag, S₂ at 1.2 Å, Ag at 1.7 Å, Si₂S at 2.8 Å (the cut goes through a plane of Ag₂, and leaves it partly filled, with Ag)", "NiMnSb ends, before relaxing and in one cell of its face, in Ni, MnSb at 1.5 Å, Ni at 2.9 Å", "the potential has no spin, and was given Ti in place of Mn", "in the search, magnetic NiMnSb kept its bulk's structure throughout"], "other_endings": ["in the same DFT with Ag₂SiS₃ ending in Ag, S₂ at 1.1 Å, Ag at 1.6 Å, Si₂S at 2.8 Å (the cut goes through a plane of Ag₂, and leaves it partly filled, with Ag), which ranks 0.10 J/m² behind: electron barrier 1.24 eV, hole barrier 1.26 eV, dipole −0.94 eV and work of separation 1.52 J/m², with a bare ionisation energy of 6.14 eV for Ag₂SiS₃ and Ni–S nearest across (its joined cell's furthest atom, of Ag, moved 2.48 Å; less sure, for a rearranged joined cell)", "in the same DFT with NiMnSb ending in MnSb, Ni at 1.5 Å, MnSb at 2.9 Å, which ranks 1.16 J/m² behind: electron barrier 0.85 eV, hole barrier 1.66 eV, dipole −0.14 eV and work of separation 0.55 J/m², with a bare work function of 4.32 eV for NiMnSb and Mn–S nearest across (its joined cell's furthest atom, of Ag, moved 1.91 Å; less sure, for a rearranged joined cell)"], "bonding": "shortest distance across 2.19 Å (Ni–S, the film's atom first); contacts within 1.17 times their covalent radii and 0.7 Å of both atoms' shortest: Ni–S 6.9 per nm² at 2.19–2.43 Å, Ni–Ag 8.0 per nm² at 2.61–2.79 Å, Mn–S 1.1 per nm² at 2.65 Å, Mn–Ag 4.6 per nm² at 2.78–3.25 Å, Sb–Ag 4.6 per nm² at 2.88–3.26 Å", "magnetism": ["bulk NiMnSb is ferromagnetic, with 3.9 µB on Mn and 4.0 µB for each formula unit, which came lowest from 9 collinear starts in VASP's r²SCAN before it was relaxed, by 77 meV for each magnetic atom; longer and non-collinear orders weren't tried, and the real crystal's may differ", "in our DFT code's spheres, which differ from VASP's, its magnetic atoms nearest the interface have 3.9 to 4.0 µB on Mn, against 3.9 µB on Mn at the bare face; inside the slab they have 3.9 µB on Mn", "with spins started as in the bulk, the joined cell has 83.2 µB, and its parts 84.9"], "moments_of_the_structures_atoms_bohr_magnetons": [0.0, -0.0, 0.0, 0.0, 0.0, -0.0, -0.0, -0.0, 0.0, -0.0, 0.0, 0.0, 0.0, 0.0, -0.0, 0.0, -0.0, 0.0, -0.0, 0.0, -0.0, 0.0, -0.0, -0.0, 0.0, -0.0, -0.0, -0.0, 0.0, -0.0, 0.0, -0.0, 0.0, -0.0, -0.0, -0.0, -0.0, 0.0, 0.0, 0.0, -0.01, -0.0, 0.0, 0.0, 0.0, 0.0, 0.0, 0.0, 0.0, -0.0, 0.0, 0.0, 0.0, 0.0, -0.0, 0.0, -0.0, -0.0, -0.0, 0.0, -0.0, -0.0, 0.0, 0.0, -0.0, -0.0, -0.0, -0.0, 0.0, -0.0, -0.0, -0.0, 0.0, 0.0, -0.0, 0.0, -0.0, 0.0, -0.0, -0.0, -0.0, 0.0, 0.0, 0.0, -0.0, -0.0, -0.0, 0.0, -0.0, -0.0, -0.0, -0.0, 0.01, 0.0, 0.0, 0.01, 4.11, -0.09, 0.12, 3.87, -0.06, 0.19, 3.83, -0.06, 0.21, 3.86, -0.03, 0.25, 4.11, -0.1, 0.12, 3.86, -0.06, 0.21, 3.86, -0.06, 0.21, 3.86, -0.04, 0.21, 4.11, -0.1, 0.13, 3.86, -0.06, 0.21, 3.84, -0.06, 0.19, 3.96, -0.05, 0.35, 4.11, -0.1, 0.12, 3.86, -0.06, 0.21, 3.84, -0.06, 0.19, 3.87, -0.05, 0.25, 4.11, -0.09, 0.12, 3.86, -0.06, 0.2, 3.86, -0.06, 0.21, 4.02, -0.03, 0.22], "structure": {"cell_A": [[6.587, 6.612, 0.0], [-6.587, 6.612, 0.0], [0.0, 0.0, 46.08]], "symbols": "Ag S S Ag S Si Si S Ag S S Ag Ag S S Ag S Si Si S Ag S S Ag Ag S S Ag S Si Si S Ag S S Ag Ag S S Ag S Si Si S Ag S S Ag Ag S S Ag S Si Si S Ag S S Ag Ag S S Ag S Si Si S Ag S S Ag Ag S S Ag S Si Si S Ag S S Ag Ag S S Ag S Si Si S Ag S S Ag Mn Sb Ni Mn Sb Ni Mn Sb Ni Mn Sb Ni Mn Sb Ni Mn Sb Ni Mn Sb Ni Mn Sb Ni Mn Sb Ni Mn Sb Ni Mn Sb Ni Mn Sb Ni Mn Sb Ni Mn Sb Ni Mn Sb Ni Mn Sb Ni Mn Sb Ni Mn Sb Ni Mn Sb Ni Mn Sb Ni", "substrate_atoms": 96, "positions_from_the_learned_potential_A": [[1.05, 6.54, 6.67], [-0.57, 8.28, 6.75], [2.57, 4.67, 6.89], [0.33, 3.82, 7.68], [-3.5, 7.78, 8.45], [-1.34, 7.65, 8.59], [3.2, 5.61, 8.66], [5.35, 5.49, 8.9], [1.73, 2.57, 10.04], [-0.69, 8.62, 10.34], [2.25, 4.99, 10.43], [-2.39, 10.14, 11.53], [-5.78, 6.83, 11.56], [-3.85, 8.29, 12.66], [-0.91, 11.93, 12.71], [3.27, 5.88, 13.19], [-0.4, 8.79, 14.15], [1.76, 2.28, 14.41], [-0.29, 10.94, 14.45], [1.87, 4.44, 14.7], [-1.81, 7.34, 15.67], [-4.22, 7.91, 16.15], [-1.28, 11.55, 16.2], [0.66, 6.39, 17.29], [-2.73, 9.69, 17.32], [-0.8, 8.24, 18.42], [2.14, 4.6, 18.47], [-0.27, 10.65, 18.95], [-3.94, 7.74, 19.91], [-1.78, 7.64, 20.17], [2.76, 5.59, 20.21], [4.92, 5.48, 20.47], [1.24, 2.57, 21.43], [-1.17, 8.62, 21.91], [1.77, 4.98, 21.96], [-2.88, 10.14, 23.06], [-6.27, 6.83, 23.09], [-4.56, 8.24, 24.71], [4.88, 5.6, 24.1], [2.52, 5.78, 25.22], [-1.17, 9.07, 25.42], [1.01, 1.98, 26.51], [-0.93, 11.21, 25.72], [1.26, 4.2, 27.02], [-1.26, 7.32, 27.93], [-5.38, 7.14, 28.07], [4.63, 5.4, 27.43], [-2.32, 9.77, 28.37], [-5.54, 6.54, 6.67], [-0.57, 1.67, 6.75], [-4.02, 4.67, 6.89], [0.33, 10.43, 7.68], [3.08, 7.78, 8.45], [5.25, 7.65, 8.59], [-3.39, 5.61, 8.66], [-1.24, 5.49, 8.9], [1.73, 9.19, 10.04], [-0.69, 2.0, 10.34], [-4.34, 4.99, 10.43], [-2.39, 3.53, 11.53], [0.81, 6.83, 11.56], [2.74, 8.29, 12.66], [-0.91, 5.32, 12.71], [-3.32, 5.88, 13.19], [-0.4, 2.18, 14.15], [1.76, 8.89, 14.41], [-0.29, 4.33, 14.45], [1.87, 11.05, 14.7], [4.78, 7.34, 15.67], [2.37, 7.91, 16.15], [-1.28, 4.94, 16.2], [-5.93, 6.39, 17.29], [-2.73, 3.08, 17.32], [-0.8, 1.63, 18.42], [-4.45, 4.6, 18.47], [-0.27, 4.04, 18.95], [2.65, 7.74, 19.91], [4.81, 7.64, 20.17], [-3.83, 5.59, 20.21], [-1.67, 5.48, 20.47], [1.24, 9.19, 21.43], [-1.17, 2.01, 21.91], [-4.81, 4.98, 21.96], [-2.88, 3.53, 23.06], [0.32, 6.83, 23.09], [2.22, 8.21, 24.2], [-1.06, 5.03, 24.23], [-3.03, 6.38, 24.7], [-1.08, 2.05, 25.98], [0.97, 9.01, 25.64], [-0.79, 4.17, 26.11], [1.25, 11.17, 25.77], [3.8, 7.96, 27.96], [1.28, 7.89, 27.43], [-2.07, 4.99, 27.52], [1.99, 10.77, 28.18], [-0.24, 10.9, 39.41], [-1.55, 8.26, 39.41], [-2.21, 10.24, 37.95], [-1.55, 8.26, 36.5], [-0.24, 10.9, 36.5], [0.42, 8.92, 35.04], [-0.24, 10.9, 33.58], [-1.55, 8.26, 33.58], [-2.21, 10.24, 32.13], [-1.55, 8.26, 30.67], [-0.24, 10.9, 30.67], [0.42, 8.92, 29.21], [2.4, 2.97, 39.41], [-5.51, 6.94, 39.41], [0.42, 2.31, 37.95], [-5.51, 6.94, 36.5], [2.4, 2.97, 36.5], [-3.53, 7.6, 35.04], [2.4, 2.97, 33.58], [-5.51, 6.94, 33.58], [0.42, 2.31, 32.13], [-5.51, 6.94, 30.67], [2.4, 2.97, 30.67], [-3.53, 7.6, 29.21], [1.08, 6.94, 39.41], [-0.24, 4.29, 39.41], [-0.9, 6.28, 37.95], [-0.24, 4.29, 36.5], [1.08, 6.94, 36.5], [1.74, 4.95, 35.04], [1.08, 6.94, 33.58], [-0.24, 4.29, 33.58], [-0.9, 6.28, 32.13], [-0.24, 4.29, 30.67], [1.08, 6.94, 30.67], [1.74, 4.95, 29.21], [-2.87, 5.61, 39.41], [2.4, 9.58, 39.41], [-4.85, 4.95, 37.95], [2.4, 9.58, 36.5], [-2.87, 5.61, 36.5], [-2.21, 3.63, 35.04], [-2.87, 5.61, 33.58], [2.4, 9.58, 33.58], [-4.85, 4.95, 32.13], [2.4, 9.58, 30.67], [-2.87, 5.61, 30.67], [-2.21, 3.63, 29.21], [-1.55, 1.65, 39.41], [3.72, 5.61, 39.41], [3.06, 7.6, 37.95], [3.72, 5.61, 36.5], [-1.55, 1.65, 36.5], [5.69, 6.28, 35.04], [-1.55, 1.65, 33.58], [3.72, 5.61, 33.58], [3.06, 7.6, 32.13], [3.72, 5.61, 30.67], [-1.55, 1.65, 30.67], [5.69, 6.28, 29.21]], "relaxed_positions_A": [[1.05, 6.54, 6.67], [-0.57, 8.28, 6.75], [2.57, 4.67, 6.89], [0.33, 3.82, 7.68], [-3.5, 7.78, 8.45], [-1.34, 7.65, 8.59], [3.2, 5.61, 8.66], [5.35, 5.49, 8.9], [1.73, 2.57, 10.04], [-0.69, 8.62, 10.34], [2.25, 4.99, 10.43], [-2.39, 10.14, 11.53], [-5.78, 6.83, 11.56], [-3.85, 8.29, 12.66], [-0.91, 11.93, 12.71], [3.27, 5.88, 13.19], [-0.4, 8.79, 14.15], [1.76, 2.28, 14.41], [-0.29, 10.94, 14.45], [1.87, 4.44, 14.7], [-1.81, 7.34, 15.67], [-4.22, 7.91, 16.15], [-1.28, 11.55, 16.2], [0.66, 6.39, 17.29], [-2.73, 9.69, 17.32], [-0.8, 8.24, 18.42], [2.14, 4.6, 18.47], [-0.27, 10.65, 18.95], [-3.94, 7.74, 19.91], [-1.78, 7.64, 20.17], [2.76, 5.59, 20.21], [4.92, 5.48, 20.47], [1.24, 2.57, 21.43], [-1.17, 8.62, 21.91], [1.77, 4.98, 21.96], [-2.88, 10.14, 23.06], [-6.27, 6.83, 23.09], [-4.56, 8.25, 24.61], [4.89, 5.57, 24.06], [2.58, 5.83, 25.31], [-1.15, 9.05, 25.46], [1.0, 1.96, 26.44], [-0.93, 11.2, 25.71], [1.24, 4.16, 26.95], [-1.28, 7.33, 27.97], [-5.35, 7.2, 28.05], [4.65, 5.39, 27.42], [-2.37, 9.79, 28.46], [-5.54, 6.54, 6.67], [-0.57, 1.67, 6.75], [-4.02, 4.67, 6.89], [0.33, 10.43, 7.68], [3.08, 7.78, 8.45], [5.25, 7.65, 8.59], [-3.39, 5.61, 8.66], [-1.24, 5.49, 8.9], [1.73, 9.19, 10.04], [-0.69, 2.0, 10.34], [-4.34, 4.99, 10.43], [-2.39, 3.53, 11.53], [0.81, 6.83, 11.56], [2.74, 8.29, 12.66], [-0.91, 5.32, 12.71], [-3.32, 5.88, 13.19], [-0.4, 2.18, 14.15], [1.76, 8.89, 14.41], [-0.29, 4.33, 14.45], [1.87, 11.05, 14.7], [4.78, 7.34, 15.67], [2.37, 7.91, 16.15], [-1.28, 4.94, 16.2], [-5.93, 6.39, 17.29], [-2.73, 3.08, 17.32], [-0.8, 1.63, 18.42], [-4.45, 4.6, 18.47], [-0.27, 4.04, 18.95], [2.65, 7.74, 19.91], [4.81, 7.64, 20.17], [-3.83, 5.59, 20.21], [-1.67, 5.48, 20.47], [1.24, 9.19, 21.43], [-1.17, 2.01, 21.91], [-4.81, 4.98, 21.96], [-2.88, 3.53, 23.06], [0.32, 6.83, 23.09], [2.21, 8.21, 24.15], [-1.09, 5.05, 24.22], [-3.04, 6.39, 24.77], [-1.1, 2.05, 25.91], [1.0, 9.03, 25.64], [-0.82, 4.17, 26.12], [1.25, 11.18, 25.78], [3.9, 8.02, 27.96], [1.4, 7.94, 27.42], [-2.11, 5.01, 27.54], [1.88, 10.9, 28.31], [-0.24, 10.9, 39.41], [-1.55, 8.26, 39.41], [-2.21, 10.24, 37.95], [-1.55, 8.26, 36.5], [-0.24, 10.9, 36.5], [0.42, 8.92, 35.04], [-0.24, 10.91, 33.57], [-1.54, 8.26, 33.58], [-2.2, 10.26, 32.13], [-1.53, 8.25, 30.65], [-0.2, 10.9, 30.62], [0.47, 8.89, 29.22], [2.4, 2.97, 39.41], [-5.51, 6.93, 39.41], [0.42, 2.31, 37.95], [-5.51, 6.93, 36.5], [2.4, 2.97, 36.5], [-3.53, 7.6, 35.04], [2.4, 2.97, 33.58], [-5.51, 6.95, 33.6], [0.4, 2.32, 32.12], [-5.54, 6.95, 30.68], [2.4, 2.98, 30.72], [-3.57, 7.61, 29.31], [1.08, 6.93, 39.41], [-0.24, 4.29, 39.41], [-0.9, 6.27, 37.95], [-0.24, 4.29, 36.5], [1.08, 6.93, 36.5], [1.74, 4.95, 35.04], [1.1, 6.93, 33.55], [-0.24, 4.29, 33.6], [-0.87, 6.27, 32.14], [-0.23, 4.3, 30.63], [1.11, 6.85, 30.61], [1.74, 4.79, 29.12], [-2.87, 5.61, 39.41], [2.4, 9.58, 39.41], [-4.85, 4.95, 37.95], [2.4, 9.58, 36.5], [-2.87, 5.61, 36.5], [-2.21, 3.63, 35.04], [-2.87, 5.61, 33.6], [2.39, 9.57, 33.59], [-4.86, 4.95, 32.17], [2.39, 9.55, 30.69], [-2.9, 5.66, 30.75], [-2.25, 3.71, 29.3], [-1.55, 1.65, 39.41], [3.72, 5.61, 39.41], [3.06, 7.6, 37.95], [3.72, 5.61, 36.5], [-1.55, 1.65, 36.5], [5.69, 6.27, 35.04], [-1.56, 1.64, 33.56], [3.72, 5.61, 33.58], [3.07, 7.57, 32.11], [3.75, 5.61, 30.57], [-1.57, 1.66, 30.61], [5.81, 6.33, 29.1]], "largest_force_eV_per_A": 0.076}, "notes_on_the_results": {"warnings": ["Ag₂SiS₃'s bare levels, and so the dipole, are those of its partly filled plane, and may be far from a real surface's. So may the line-up, where the crystals hardly bond.", "The joined cell has rearranged, moving an atom of Ag in Ag₂SiS₃ by 2.0 Å, and another search could end elsewhere."]}, "run_times": ["structure search with the learned potential PET-MAD and D3 (156 atoms): 395 s on 16 vCPUs (AMD EPYC).", "r²SCAN+rVV10 potentials and edges of a bulk crystal in our DFT code (24 atoms): 13 s on 16 vCPUs (AMD EPYC).", "HSE06 band edges of a bulk crystal in our DFT code (24 atoms): 30 s on 60 vCPUs (AMD EPYC).", "r²SCAN+rVV10 relaxation of a slab in our DFT code, 8 runs (60 to 156 atoms): 63 to 3,847 s each on 16 vCPUs (AMD EPYC, Intel Xeon).", "r²SCAN+rVV10 single point of a slab in our DFT code, 3 runs (156 atoms): 617 to 778 s each on 60 vCPUs (Intel Xeon).", "r²SCAN+rVV10 single point of a slab in our DFT code, 4 runs (60 to 96 atoms): 99 to 469 s each on 16 vCPUs (AMD EPYC, Intel Xeon)."]}